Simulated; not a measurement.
{"reaction": "Rh(Me-amd)(CO) + GeH4 → RhH(Me-amd)(GeH3)(CO)", "what": "Oxidative addition in the gas: the metal inserts into the Ge–H bond of GeH4.", "abbreviations": {"Me-amd": "N,N'-dimethylacetamidinate, C4H9N2"}, "about": "One reaction of two uncharged molecules in the gas. The first is a precursor for atomic layer or chemical vapour deposition, a fragment of one or the product of its earlier exchanges, and the other a co-reactant, etchant, by-product or radical that it may meet. Such reactions run where doses overlap, and are only analogues of those on a surface. The reaction was listed by rule, so the same pair may react faster in another way, and its molecules may never have been made. Each is taken as a monomer, though some, such as BH3 and many of Al's, dimerise. Formulas show which atoms are joined, and no multiple bonds.", "method": {"program": "PySCF 2.15.1, in Gaussian basis sets with density fitting. Elements beyond Kr have scalar-relativistic core potentials, and lighter ones no relativity.", "search": "The learned potential OrbMol-v2 searched each molecule's shapes, conformers and spins. It sought the path from random guesses with the bonds half made, and by drawing the free molecules together, and followed each saddle down on both sides. Isomers of one complex are taken to interconvert freely.", "structures": "The lowest few forms of each molecule and the lowest path's saddles were relaxed in ωB97X-D3(BJ), in def2-TZVP with def2-SVP on C and H. So were that path's intermediates, and the reactants' complex and the deepest one where the potential binds them by over 34 kJ/mol, in one whole spin. That functional also gave the harmonic vibrations (by finite differences), the dipoles, the Mayer bond orders and the Hirshfeld charges, whose free atoms are spherical, spin-restricted Hartree–Fock ones.", "energies": "Single points on those structures in def2-TZVPD, with no counterpoise correction. ωB97M-V is the main method, and each molecule has the spin that is lowest in it. Open shells are unrestricted, and so is a singlet saddle, pair's complex or molecule with a partly filled d shell, where ωB97X-D3(BJ) finds that lower. Those states were tested for stability only in that functional, from which the others start. The d⁰ molecules of Cr, Ru and Os were tested too, unless a doubt says otherwise, but are taken as open shells only where all four functionals prefer that by 8 kJ/mol or more, since exact exchange favours it. Other singlet molecules are restricted and untested. r²SCAN has no exact exchange, and usually puts barriers too low. Spin–orbit coupling is left out, but for the levels of free O, OH and halogen atoms, which are from separate first-order PBE0 runs in our DFT code.", "thermal_terms": "Ideal gases at 1 bar, of rigid rotors with unscaled harmonic vibrations, each in one conformer. The entropy of modes under about 100 cm⁻¹ is damped by Grimme's formula. All the methods share these terms.", "rates": "Transition-state theory from the free reactants over each saddle, with Eckart's tunnelling. That is in series with their meeting, as hard spheres 5 Å across, and with the products' parting, by detailed balance with such a meeting (or for a single product, with its falling apart at kT/h). They're forward rates, in the limit of high pressure, with any complex in a steady state. An error of 10 kJ/mol changes one eightfold at 300 °C. The shared entropies' error can be tenfold too, and isn't in the spread."}, "known_errors": ["Against measurements on small molecules, ωB97M-V missed three of our five marks. Its reaction enthalpies are off by 7 kJ/mol on average (8%) in 27 cases with no transition metal, which passed, and by 20 (24%) in 14 with one, which missed. Its 16 rates of abstraction are off threefold on average, which passed. Its 12 other rates are off twentyfold, and their changes between like cases by 106%, which missed. The worst are its only two of transition metals: Ti(NMe2)4 with NH3 is ten million times too slow, for no known reason, and Fe(CO)4 with H2, which changes spin, 20,000 times too fast. Its 20 activation energies are off by 7 kJ/mol (42%), which missed. In that order CCSD(T), which lacks that Ti case, is off by 6%, 16%, elevenfold, eightfold and 21%. Four more cases have no calculated rate. Nearly all the rates are of silanes and germanes, and none is of Mo, W, Ru, Rh or Ir, nor of an exchange between centres, a silylation, an addition to an oxo or a transfer of O.", "In 47 random cases with a rate, most of them small, a separate search from other random starts gave one over ten times higher in 1 (2%), by 300,000 times, and over ten times lower in 2.", "DFT refines only the potential's lowest saddle for a stage, unless that fails. "], "molecules": {"Rh(Me-amd)(CO)": {"spin": "singlet", "charges_e": ["Rh +0.21"], "dipole_D": 3.71, "symmetry_number": 1}, "GeH4": {"spin": "singlet", "reacting_bonds": ["Ge–H 1.53 Å, order 0.96"], "charges_e": ["Ge +0.24"], "dipole_D": 0.0, "symmetry_number": 12}, "RhH(Me-amd)(GeH3)(CO)": {"spin": "singlet", "reacting_bonds": ["Rh–Ge 2.37 Å, order 0.86", "Rh–H 1.57 Å, order 0.74"], "charges_e": ["Rh +0.24"], "dipole_D": 3.9, "symmetry_number": 1}}, "the_parted_bond_in_the_product": "Ge–H 2.04 Å, order 0.23", "reaction_enthalpy_at_298_K_kJ_mol": {"ωB97M-V": -147.7, "PW6B95-D3(BJ)": -144.3, "PBE0-D3(BJ)": -157.8, "r²SCAN-D4": -172.3, "range": "28.0 kJ/mol, 18% of their mean size", "signs": "agree"}, "of_which_zero_point_kJ_mol": 7.3, "reaction_entropy_at_298_K_J_mol_K": -151.5, "ωB97M-V_reaction_free_energy_at_1_bar_kJ_mol": {"100 °C": -90.7, "200 °C": -75.0, "300 °C": -59.5, "400 °C": -44.1}, "paths": [{"whole_spin": "singlet", "tries": 80, "path": "The lowest found. A lower one may exist.", "stages": [{"no_barrier": "On the potential the free reactants can fall together into the product with no barrier. ωB97X-D3(BJ) single points at 25 places on that approach, from +4 to -170 kJ/mol over those molecules in their lowest spins, show none over 4 kJ/mol, though one between two of them wouldn't show, and that functional and basis tend to bind more than ωB97M-V does."}]}], "rates": {"no_saddle": "The methods enter only by the reaction's free energy, so their agreement says nothing of the rate's error.", "°C": [100, 200, 300, 400], "log10_rate_constant_cm3_per_molecule_and_s": {"hard spheres": [-9.5, -9.5, -9.4, -9.4]}, "ωB97M-V_log10_chance_per_collision": [0.0, 0.0, 0.0, 0.0], "ωB97M-V_limited_at_300_°C_by": "the reactants' meeting, so this is only a ceiling, and the need to line up can make the real rate far lower"}, "doubts": ["A single product has to lose its energy in collisions, so at a reactor's low pressure the rate can be far lower, or the product may fall apart in another way."], "run_times": ["search over shapes, conformers and spins, with the learned potential OrbMol-v2, 3 runs (5 to 23 atoms): 10 to 260 s each on 4 vCPUs (AMD EPYC, Intel Xeon).", "ωB97X-D3(BJ) relaxations and vibrations, and single points in four functionals, in PySCF (18 atoms): 2,462 s on 8 vCPUs (AMD EPYC).", "ωB97X-D3(BJ) relaxations and vibrations, and single points in four functionals, in PySCF (5 atoms): 24 s on 4 vCPUs (AMD EPYC).", "ωB97X-D3(BJ) relaxations and vibrations, and single points in four functionals, in PySCF (23 atoms): 2,642 s on 16 vCPUs (AMD EPYC).", "search for a reaction's path, with the learned potential OrbMol-v2 (23 atoms): 1,055 s on 16 vCPUs (AMD EPYC).", "ωB97X-D3(BJ) single points along a path, in PySCF (23 atoms): 1,465 s on 16 vCPUs (AMD EPYC)."]}